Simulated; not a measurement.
{"material": "P-3c1 Mg₄Ta₂O₉(0001) on F-43m ZnTe(111)B", "family": "junctions of semiconductors and insulators", "design": {"substrate": "ZnTe", "film": "Mg4Ta2O9", "fit": 1}, "method": "One abrupt interface between two stoichiometric slabs in vacuum, at 0 K, with the film strained to the substrate. Indices are on the axes of each space group's standard setting. Each crystal was relaxed beforehand in r²SCAN+rVV10 in VASP. The learned potential PET-MAD ranked its faces and endings, and with D3 chose the arrangement, and but for magnetic metals and some other magnets set the film's thinning and inner displacements and each slab's far face, which DFT holds as they are. r²SCAN+rVV10 in our DFT code (PAW, 480 eV, dipole correction) relaxed up to 6 Å on each side of the interface, and the same atoms of each slab alone, for up to three pairs of endings. The values are those of the pair with the highest work of separation less the cost of its two cuts, which is the potential's less what the bare slabs gain in DFT. Band edges are those of the unstrained bulk crystals in HSE06, plus any spin–orbit shift from r²SCAN in VASP, lined up by the atoms' potentials in each slab's middle, and followed to the interface along any field there.", "check_against_measurements": {"summary": "The valence offsets were compared with published measurements on 103 pairs, whatever face was measured, and the conduction offsets on 40, many of them derived from measured gaps. They were 0.91 and 0.93 eV off (root mean square). Half of the valence offsets were within 0.38 eV, but 19 missed by over 1 eV, and the worst by 3.9 eV. Sorted afterwards, those with a face that is said to be made neutral by a partly filled plane, or with a warning of a field, did no better than predicting no change, and those with a gap of over 6 eV were about 1.2 eV off. The work and the dipole are unchecked. About a fifth of the library was added after this comparison: most of its magnets, ordered alloys and semimetals, every crystal of over 24 atoms, and those with Pr, Nd or a noble gas.", "properties": {"valence offset": {"bar": "missed, with a mean error in a change of 0.92 eV, against a bar of 0.35 and 1.76 for predicting no change", "least_change_taken_as_resolved": "0.95 eV"}, "conduction offset": {"bar": "missed, with a mean error in a change of 0.70 eV, against a bar of 0.35 and 1.42 for predicting no change", "least_change_taken_as_resolved": "0.95 eV"}}}, "known_limit": "Our DFT code often warns that a k-mesh, which is shifted off Γ, lacks the crystal's symmetry. For 107 bulk crystals with that warning, the HSE06 gaps were within 0.1 eV of VASP's. Its effect on the slabs is untested.", "warnings": ["Only those faces of Mg₄Ta₂O₉ that have small cells were tried, so it may have one of lower energy.", "Nothing tests how far the two crystals would react in time, or whether this interface could be grown. Other faces, endings or oxygen contents can give very different values."], "caution": "Some of these results are doubtful; see the notes after them.", "substrate": {"formula": "ZnTe", "space_group": "F-43m", "lattice_lengths_A": [6.085, 6.085, 6.085], "face": "(111)B", "cells_in_the_ending": 4, "outer_planes_before_relaxing": "Zn, Te₄ at 2.6 Å", "on_the_relaxed_bare_face": "each element's outermost atom lies at a depth of 0.0 Å for Te and 0.7 Å for Zn", "hse06_gap_eV": 2.03, "r2scan_rvv10_gap_without_spin_orbit_coupling_eV": 1.83, "spin_orbit_coupling_included": true, "bare_ionisation_energy_eV": 5.72, "bare_electron_affinity_eV": 3.69}, "film": {"formula": "Mg4Ta2O9", "space_group": "P-3c1", "lattice_lengths_A": [5.135, 5.135, 13.96], "face": "(0001)", "cells_in_the_ending": 1, "outer_planes_before_relaxing": "Mg, O₃ at 1.0 Å, Ta at 1.8 Å, Mg at 2.4 Å", "on_the_relaxed_bare_face": "each element's outermost atom lies at a depth of 0.0 Å for Mg, 0.5 Å for O and 1.4 Å for Ta", "note": "The lattice lengths are the unstrained crystal's, and the bare levels the strained film's.", "hse06_gap_eV": 5.89, "r2scan_rvv10_gap_without_spin_orbit_coupling_eV": 4.82, "spin_orbit_coupling_included": true, "bare_ionisation_energy_eV": 5.73, "bare_electron_affinity_eV": -0.16}, "fit": "3 cells of Mg₄Ta₂O₉(0001) on 4 of ZnTe(111)B, with [10-10] along [10-1], in 64.1 Å² and 191 atoms; the film is strained by −3.2% and −3.2% in the plane and +2.4% along its normal", "values": {"valence_offset_eV": -2.51, "conduction_offset_eV": 1.35, "work_of_separation_J_per_m2": 1.24, "shortest_distance_across_A": 1.97, "interface_dipole_eV": -2.5, "alignment": "straddling (type I), with the lower conduction edge in ZnTe and the higher valence edge in ZnTe"}, "standard_errors": {}, "definitions": {"valence_offset_eV": "The film's valence edge less the substrate's.", "conduction_offset_eV": "The film's conduction edge less the substrate's.", "work_of_separation_J_per_m2": "The energy to part the interface into two relaxed slabs, with the film still strained.", "shortest_distance_across_A": "The shortest distance between an atom of the substrate and one of the film.", "interface_dipole_eV": "How far joining raises the film's levels against the substrate's, from where a common vacuum level puts them."}, "search": ["the learned potential PET-MAD, with D3's dispersion, relaxed 32 placings of 2 pairs of endings, and has a work of separation of 1.26 J/m² for this one", "ZnTe(111)B is made neutral by a partly filled outer plane, and ends, before relaxing and in 4 cells of its face, in Zn, Te₄ at 2.6 Å", "Mg₄Ta₂O₉ ends, before relaxing and in one cell of its face, in Mg, O₃ at 1.0 Å, Ta at 1.8 Å, Mg at 2.4 Å"], "other_endings": ["in the same DFT with ZnTe ending in Te₃, Zn₄ at 0.9 Å, which ranks 1.20 J/m² behind: valence offset +0.21 eV, conduction offset +4.06 eV, dipole +0.12 eV and work of separation 0.30 J/m², with a bare ionisation energy of 5.81 eV for ZnTe and Mg–Te nearest across (its joined cell's furthest atom, of Zn, moved 0.60 Å; less sure, for a field in a slab and states deep in a bare slab's gap)"], "bonding": "shortest distance across 1.97 Å (O–Zn, the film's atom first); contacts within 1.17 times their covalent radii and 0.7 Å of both atoms' shortest: O–Zn 4.7 per nm² at 1.97 Å, Mg–Te 4.7 per nm² at 2.88 Å", "structure": {"cell_A": [[8.606, 0.0, 0.0], [-4.303, 7.453, 0.0], [0.0, 0.0, 57.6]], "symbols": "Zn Zn Zn Te Te Te Te Zn Zn Zn Zn Te Te Te Te Zn Zn Zn Zn Te Te Te Te Zn Zn Zn Zn Te Te Te Te Zn Zn Zn Zn Te Te Te Te Zn Zn Zn Zn Te Te Te Te Zn Zn Zn Zn Te Te Te Te Zn Mg O O O Ta Mg O O O Mg Ta O O O Mg Mg O O O Ta Mg O O O Mg Ta O O O Mg Mg O O O Ta Mg O O O Mg Ta O O O Mg Mg O O O Ta Mg O O O Mg Ta O O O Mg Mg O O O Ta Mg O O O Mg Ta O O O Mg Mg O O O Ta Mg O O O Mg Ta O O O Mg Mg O O O Ta Mg O O O Mg Ta O O O Mg Mg O O O Ta Mg O O O Mg Ta O O O Mg Mg O O O Ta Mg O O O Mg Ta O O O Mg", "substrate_atoms": 56, "positions_from_the_learned_potential_A": [[2.31, 6.12, 6.7], [4.3, 2.67, 6.7], [-2.31, 6.13, 6.7], [-1.95, 3.61, 6.73], [-0.0, 0.24, 6.74], [1.94, 3.61, 6.73], [4.31, 0.0, 6.79], [0.0, 0.01, 9.38], [-2.14, 3.73, 9.38], [4.3, 0.0, 9.46], [2.14, 3.73, 9.38], [0.0, 4.97, 10.31], [2.15, 1.25, 10.31], [4.3, 4.97, 10.28], [6.46, 1.25, 10.31], [2.15, 1.24, 12.93], [-0.0, 4.97, 12.93], [6.45, 1.24, 12.93], [4.3, 4.97, 12.93], [2.15, 6.21, 13.81], [4.3, 2.48, 13.81], [-2.15, 6.21, 13.81], [0.0, 2.48, 13.81], [4.3, 2.48, 16.44], [2.15, 6.21, 16.44], [0.0, 2.48, 16.44], [-2.15, 6.21, 16.44], [-0.0, 0.0, 17.32], [-2.15, 3.73, 17.32], [4.3, 0.0, 17.32], [2.15, 3.73, 17.32], [-2.15, 3.73, 19.96], [-0.0, 0.0, 19.96], [2.15, 3.73, 19.96], [4.3, 0.0, 19.96], [2.15, 1.24, 20.83], [-0.0, 4.97, 20.83], [6.45, 1.24, 20.83], [4.3, 4.97, 20.83], [-0.0, 4.97, 23.47], [2.15, 1.24, 23.47], [4.3, 4.97, 23.47], [6.45, 1.24, 23.47], [4.31, 2.49, 24.34], [2.14, 6.22, 24.34], [0.0, 2.47, 24.34], [-2.15, 6.21, 24.34], [2.1, 6.33, 26.96], [4.43, 2.47, 26.96], [-2.15, 6.21, 26.97], [-0.08, 2.38, 26.96], [-2.07, 3.75, 27.93], [4.28, 7.36, 27.94], [2.15, 3.73, 27.65], [4.23, 0.06, 27.93], [2.15, 3.72, 30.12], [2.15, 3.71, 50.9], [6.5, 3.01, 50.4], [-0.63, 5.26, 50.4], [0.58, 2.87, 50.4], [0.72, 6.2, 49.51], [-0.72, 3.71, 49.0], [3.74, 4.46, 48.02], [0.71, 4.72, 48.02], [-2.31, 4.45, 48.02], [2.15, 3.71, 47.11], [0.72, 6.2, 46.52], [0.83, 2.9, 45.65], [3.51, 2.98, 45.65], [2.1, 5.26, 45.65], [-0.72, 3.72, 44.65], [2.15, 3.71, 44.25], [0.59, 4.53, 43.25], [-2.08, 4.45, 43.25], [-0.68, 2.17, 43.24], [0.71, 6.2, 42.39], [-0.72, 3.71, 41.76], [1.97, 5.46, 40.88], [0.72, 2.69, 40.88], [-0.55, 5.47, 40.88], [2.15, 3.71, 39.99], [0.71, 6.2, 39.37], [3.51, 4.46, 38.51], [2.11, 2.16, 38.51], [0.82, 4.53, 38.51], [-0.72, 3.72, 37.5], [2.15, 3.71, 37.11], [6.52, 2.97, 36.1], [-0.68, 5.27, 36.1], [0.6, 2.9, 36.1], [0.72, 6.2, 35.24], [-0.74, 3.74, 34.62], [3.73, 4.45, 33.74], [0.72, 4.72, 33.74], [-2.35, 4.47, 33.72], [2.15, 3.72, 32.92], [0.74, 6.19, 32.24], [0.76, 2.95, 31.28], [3.51, 2.89, 31.28], [2.19, 5.3, 31.29], [-0.91, 3.75, 30.54], [6.45, 1.23, 50.9], [2.2, 0.53, 50.4], [3.67, 2.78, 50.4], [4.88, 0.38, 50.4], [5.02, 3.71, 49.51], [3.58, 1.23, 49.0], [-0.56, 1.97, 48.02], [5.01, 2.24, 48.02], [1.99, 1.96, 48.02], [6.45, 1.23, 47.11], [5.02, 3.71, 46.52], [5.13, 0.42, 45.65], [7.81, 0.5, 45.65], [6.41, 2.78, 45.65], [3.58, 1.23, 44.65], [6.45, 1.23, 44.25], [4.9, 2.04, 43.25], [2.22, 1.96, 43.25], [-0.68, 7.14, 43.24], [5.02, 3.71, 42.39], [3.58, 1.23, 41.76], [6.28, 2.98, 40.88], [5.02, 0.2, 40.88], [3.75, 2.99, 40.88], [6.45, 1.23, 39.99], [5.02, 3.71, 39.37], [-0.79, 1.97, 38.51], [2.11, 7.13, 38.51], [5.13, 2.04, 38.51], [3.58, 1.23, 37.5], [6.45, 1.23, 37.11], [2.22, 0.49, 36.1], [3.62, 2.78, 36.1], [4.91, 0.42, 36.1], [5.02, 3.71, 35.24], [3.57, 1.2, 34.62], [-0.55, 1.98, 33.76], [4.99, 2.24, 33.76], [1.99, 1.98, 33.74], [6.45, 1.23, 32.82], [4.99, 3.7, 32.24], [5.14, 0.4, 31.48], [7.82, 0.51, 31.48], [6.39, 2.78, 31.48], [3.65, 1.05, 30.54], [-2.15, 6.2, 50.9], [2.2, 5.5, 50.4], [7.97, 0.29, 50.4], [4.88, 5.35, 50.4], [0.72, 1.23, 49.51], [3.58, 6.2, 49.0], [-0.56, 6.94, 48.02], [-3.59, 7.21, 48.02], [1.99, 6.93, 48.02], [-2.15, 6.2, 47.11], [0.72, 1.23, 46.52], [5.13, 5.39, 45.65], [-0.79, 5.46, 45.65], [2.1, 0.29, 45.65], [3.58, 6.2, 44.65], [-2.15, 6.2, 44.25], [-3.71, 7.01, 43.25], [2.22, 6.93, 43.25], [3.63, 4.65, 43.24], [0.71, 1.23, 42.39], [3.58, 6.2, 41.76], [1.97, 0.5, 40.88], [5.02, 5.17, 40.88], [8.06, 0.51, 40.88], [-2.15, 6.2, 39.99], [0.71, 1.23, 39.37], [-0.79, 6.94, 38.51], [-2.19, 4.65, 38.51], [-3.48, 7.01, 38.51], [3.58, 6.2, 37.5], [-2.15, 6.2, 37.11], [2.22, 5.46, 36.1], [7.92, 0.3, 36.1], [4.91, 5.39, 36.1], [0.71, 1.23, 35.24], [3.61, 6.2, 34.62], [-0.56, 6.9, 33.72], [-3.56, 7.23, 33.72], [2.0, 6.92, 33.76], [-2.16, 6.2, 32.7], [0.71, 1.26, 32.24], [5.11, 5.32, 31.34], [-0.72, 5.48, 31.34], [2.06, 0.35, 31.34], [3.7, 6.35, 30.54]], "relaxed_positions_A": [[2.31, 6.12, 6.7], [4.3, 2.67, 6.7], [-2.31, 6.13, 6.7], [-1.95, 3.61, 6.73], [-0.0, 0.24, 6.74], [1.94, 3.61, 6.73], [4.31, 0.0, 6.79], [0.0, 0.01, 9.38], [-2.14, 3.73, 9.38], [4.3, 0.0, 9.46], [2.14, 3.73, 9.38], [0.0, 4.97, 10.31], [2.15, 1.25, 10.31], [4.3, 4.97, 10.28], [6.46, 1.25, 10.31], [2.15, 1.24, 12.93], [0.0, 4.97, 12.93], [6.45, 1.24, 12.93], [4.3, 4.97, 12.93], [2.15, 6.21, 13.81], [4.3, 2.48, 13.81], [-2.15, 6.21, 13.81], [0.0, 2.48, 13.81], [4.3, 2.48, 16.44], [2.15, 6.21, 16.44], [0.0, 2.48, 16.44], [-2.15, 6.21, 16.44], [0.0, 0.0, 17.32], [-2.15, 3.73, 17.32], [4.3, 0.0, 17.32], [2.15, 3.73, 17.32], [-2.15, 3.73, 19.96], [0.0, 0.0, 19.96], [2.15, 3.73, 19.96], [4.3, 0.0, 19.96], [2.15, 1.24, 20.83], [0.0, 4.97, 20.83], [6.45, 1.24, 20.83], [4.3, 4.97, 20.83], [0.0, 4.97, 23.47], [2.15, 1.24, 23.47], [4.3, 4.97, 23.47], [6.45, 1.24, 23.47], [4.32, 2.49, 24.34], [2.14, 6.22, 24.34], [0.0, 2.47, 24.34], [-2.15, 6.21, 24.34], [2.11, 6.33, 26.97], [4.42, 2.46, 26.96], [-2.16, 6.21, 26.97], [-0.1, 2.39, 26.96], [-2.09, 3.76, 27.94], [4.29, 7.38, 27.95], [2.15, 3.72, 27.65], [4.24, 0.05, 27.94], [2.15, 3.72, 30.14], [2.15, 3.71, 50.92], [6.5, 3.01, 50.41], [-0.63, 5.26, 50.42], [0.58, 2.87, 50.42], [0.71, 6.2, 49.53], [-0.72, 3.71, 49.02], [3.74, 4.46, 48.04], [0.71, 4.72, 48.04], [-2.31, 4.45, 48.03], [2.15, 3.72, 47.13], [0.71, 6.2, 46.54], [0.83, 2.9, 45.67], [3.51, 2.98, 45.67], [2.1, 5.26, 45.67], [-0.72, 3.72, 44.67], [2.15, 3.72, 44.27], [0.59, 4.53, 43.27], [-2.08, 4.45, 43.27], [-0.68, 2.17, 43.26], [0.71, 6.2, 42.41], [-0.72, 3.72, 41.78], [1.97, 5.47, 40.9], [0.72, 2.69, 40.9], [-0.55, 5.48, 40.9], [2.15, 3.72, 40.01], [0.71, 6.2, 39.39], [3.51, 4.46, 38.53], [2.11, 2.16, 38.53], [0.82, 4.53, 38.53], [-0.72, 3.72, 37.52], [2.15, 3.72, 37.13], [6.52, 2.97, 36.12], [-0.68, 5.27, 36.12], [0.6, 2.91, 36.12], [0.72, 6.2, 35.26], [-0.74, 3.73, 34.64], [3.73, 4.45, 33.76], [0.72, 4.72, 33.76], [-2.34, 4.47, 33.74], [2.15, 3.72, 32.92], [0.73, 6.19, 32.26], [0.76, 2.95, 31.3], [3.5, 2.9, 31.3], [2.18, 5.3, 31.3], [-0.9, 3.75, 30.57], [6.45, 1.23, 50.92], [2.2, 0.53, 50.41], [3.67, 2.78, 50.42], [4.88, 0.38, 50.42], [5.02, 3.71, 49.53], [3.58, 1.23, 49.02], [-0.56, 1.97, 48.04], [5.01, 2.24, 48.04], [1.99, 1.96, 48.03], [6.45, 1.23, 47.13], [5.02, 3.72, 46.54], [5.13, 0.42, 45.67], [7.81, 0.5, 45.67], [6.41, 2.78, 45.67], [3.58, 1.23, 44.67], [6.45, 1.23, 44.27], [4.9, 2.04, 43.27], [2.22, 1.97, 43.27], [-0.68, 7.14, 43.26], [5.02, 3.72, 42.41], [3.58, 1.23, 41.78], [6.28, 2.98, 40.9], [5.02, 0.2, 40.9], [3.75, 2.99, 40.9], [6.45, 1.23, 40.01], [5.02, 3.72, 39.39], [-0.79, 1.97, 38.53], [2.11, 7.13, 38.53], [5.13, 2.04, 38.53], [3.58, 1.23, 37.52], [6.45, 1.23, 37.13], [2.22, 0.49, 36.12], [3.62, 2.78, 36.12], [4.91, 0.42, 36.12], [5.02, 3.71, 35.26], [3.57, 1.21, 34.64], [-0.55, 1.99, 33.77], [5.0, 2.24, 33.77], [1.99, 1.98, 33.76], [6.45, 1.23, 32.83], [5.0, 3.7, 32.26], [5.14, 0.4, 31.49], [7.82, 0.51, 31.49], [6.39, 2.78, 31.49], [3.65, 1.06, 30.57], [-2.15, 6.2, 50.92], [2.2, 5.5, 50.41], [7.97, 0.29, 50.42], [4.88, 5.35, 50.42], [0.71, 1.23, 49.53], [3.58, 6.2, 49.02], [-0.56, 6.94, 48.04], [-3.59, 7.21, 48.04], [1.99, 6.93, 48.03], [-2.15, 6.2, 47.13], [0.71, 1.23, 46.54], [5.13, 5.39, 45.67], [-0.79, 5.47, 45.67], [2.1, 0.29, 45.67], [3.58, 6.2, 44.67], [-2.15, 6.2, 44.27], [-3.71, 7.01, 43.27], [2.22, 6.93, 43.27], [3.63, 4.65, 43.26], [0.71, 1.23, 42.41], [3.58, 6.2, 41.78], [1.97, 0.5, 40.9], [5.02, 5.17, 40.9], [8.05, 0.51, 40.9], [-2.15, 6.2, 40.01], [0.71, 1.23, 39.39], [-0.79, 6.94, 38.53], [-2.19, 4.65, 38.53], [-3.48, 7.01, 38.53], [3.58, 6.2, 37.52], [-2.16, 6.2, 37.13], [2.22, 5.46, 36.12], [7.92, 0.3, 36.12], [4.91, 5.39, 36.12], [0.71, 1.23, 35.26], [3.61, 6.2, 34.64], [-0.56, 6.9, 33.74], [-3.56, 7.23, 33.74], [2.0, 6.92, 33.77], [-2.16, 6.2, 32.71], [0.71, 1.26, 32.26], [5.11, 5.32, 31.36], [-0.72, 5.48, 31.36], [2.06, 0.35, 31.36], [3.7, 6.34, 30.57]], "largest_force_eV_per_A": 0.052}, "notes_on_the_results": {"warnings": ["ZnTe's bare levels, and so the dipole, are those of its partly filled plane, and may be far from a real surface's. So may the line-up, where the crystals hardly bond.", "Alone, the slab of ZnTe has rearranged, moving an atom of Zn by 3.9 Å. Its bare levels are that slab's, and the work is measured against it."]}, "run_times": ["structure search with the learned potential PET-MAD and D3 (191 atoms): 638 s on 16 vCPUs (AMD EPYC).", "r²SCAN+rVV10 potentials and edges of a bulk crystal in our DFT code, 2 runs (2 to 30 atoms): 4 to 8 s each on 16 vCPUs (AMD EPYC).", "HSE06 band edges of a bulk crystal in our DFT code (2 atoms): 26 s on 16 vCPUs (Intel Xeon).", "HSE06 band edges of a bulk crystal in our DFT code (30 atoms): 26 s on 60 vCPUs (AMD EPYC).", "r²SCAN+rVV10 relaxation of a slab in our DFT code, 5 runs (56 to 191 atoms): 54 to 2,279 s each on 16 vCPUs (AMD EPYC, Intel Xeon).", "r²SCAN+rVV10 single point of a slab in our DFT code, 5 runs (56 to 191 atoms): 55 to 1,503 s each on 16 vCPUs (AMD EPYC, Intel Xeon)."]}